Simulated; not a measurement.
{"formula": "Rb4OsN3", "space_group": "P-1", "property": "effective masses", "method": {"name": "r²SCAN+rVV10 without spin–orbit coupling or phonons, as the bare bands' conductivity masses, averaged over each edge's carriers at 300 K", "program": "The DFT code and BoltzTraP2 26.3.1", "known_error": "We have no test on magnets or on bands as narrow as its holes', whose masses depend strongly on the functional, and whose real carriers often hop as small polarons."}, "notes": ["A carrier's mass is the harmonic mean over directions.", "The distance to the next band is the least at one k-point, among the states within 0.1 eV of the edge.", "Spin–orbit coupling on its heavy atoms can change the masses markedly.", "The moments are held in their order, which a real crystal may have lost at 300 K. Another order, even of nearly the same energy, can halve or double a heavy mass.", "Values are capped at 50 mₑ. A heavier mass is only rough, and the interpolation's noise can make it far too light.", "The remaining notes are on the crystal's structure and ground state.", "r²SCAN+rVV10 can choose the wrong magnetic order, or give one to a crystal that really has none."], "caution": "Some of these results are doubtful; see the notes after them.", "values": {"electron_mass_mₑ": 1.1, "electron_masses_by_direction_mₑ": {"at 17° from [1−10]": 0.75, "at 5° from [110]": 1.1, "at 17° from the normal to the ab plane": 1.9}, "electron_density_of_states_mass_mₑ": 1.1, "effective_density_of_conduction_states_at_300_K_per_cm3": 2.8e+19, "conduction_bottom_at": "Γ", "distance_to_the_next_conduction_band_of_its_spin_eV": 0.11, "hole_mass_mₑ": "over 50", "hole_masses_by_direction_mₑ": {"at 11° from [110]": 37, "at 14° from [1−10]": 50, "at 8° from the normal to the ab plane": "over 50"}, "hole_density_of_states_mass_mₑ": 18, "effective_density_of_valence_states_at_300_K_per_cm3": 1.9e+21, "valence_top_at": "Γ", "distance_to_the_next_valence_band_of_its_spin_eV": 2.02}, "structure": {"cell": {"a": 6.803, "b": 6.897, "c": 9.98, "alpha": 80.26, "beta": 71.01, "gamma": 62.31}, "sites": [["Rb", "2i", 0.0432, 0.2818, 0.3922], ["Rb", "2i", 0.2118, 0.2089, -0.0002], ["Rb", "2i", 0.2649, 0.6697, 0.1257], ["Rb", "2i", 0.488, 0.2185, 0.6215], ["Os", "2i", 0.3077, 0.8087, 0.7545], ["N", "2i", 0.144, 1.0285, 0.6556], ["N", "2i", 0.2635, 0.5666, 0.8185], ["N", "2i", 0.4759, 0.1789, 0.1802]], "relaxed_in": "r²SCAN+rVV10", "starting_structure": "a guess, made by putting other elements into another crystal's structure, and relaxing or resizing it with learned potentials"}, "ground_state": {"method": "r²SCAN+rVV10", "program": "dft", "energy_above_hull_meV_per_atom": 0, "magnetic_order": "antiferromagnetic"}, "notes_on_the_results": {"notes": ["Holes, whose edge lies at Γ: 37.3 mₑ at 11° from [110], 49.8 at 14° from [1−10] and 98 at 8° from the normal to the ab plane, with a harmonic mean of 53. Their density-of-states mass, with all bands and valleys, is 18.1 mₑ. At the edge's own wavevector, the next band of its spin lies 2.07 eV lower. Among the states within 0.1 eV of the edge, that vertical distance falls to about 2.02 eV.", "The gap of these bands, 0.41 eV, is well under HSE06's, 1.12, but HSE06 can overstate the gaps of such compounds, so either may be the nearer.", "The real crystal may be a metal, without these band edges.", "The remaining notes are on the crystal's structure and ground state.", "In r²SCAN+rVV10, a gap as narrow as this crystal's is often half the real one, or less."]}, "run_times": {"this_property": ["r²SCAN+rVV10 single point with band energies, 6 runs (16 atoms, 120 k-points, spin-polarised): from 19 s (bands at 1 k-point) to 5.4 min (bands at 320 k-points) on 16 vCPUs, summing to 12 min.", "BoltzTraP2, band interpolation and Boltzmann transport (16 atoms, 6 bands, 422 irreducible k-points): 5 s on 4 vCPUs (AMD EPYC).", "Together these used 3.2 vCPU-hours."]}}